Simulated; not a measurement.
{"property": "nucleation of a metal on a surface: a small cluster, flat against heaped", "metal": "W", "atoms": 3, "substrate": "Pt(111)", "series": ["W clusters on Pt(111), by the number of atoms", "Clusters of 3 atoms on Pt(111), by the metal", "Clusters of 3 W atoms, by the substrate"], "slab": "The slab was cut from the bulk crystal, and its lowest 32 atoms are held. Its cell has 64 atoms.", "method": "Plane-wave PAW DFT, with a dipole correction, a 3×3 k-mesh and 0.15 eV of Gaussian smearing, from which the energies are extrapolated to none. r²SCAN+rVV10 (cutoff 570 eV) chose the structures. RPBE (420 eV) and PBEsol (420 eV) relaxed those again wherever they give a value, with no wider search. Each of these has its own lattice constant. In the DFT code each final energy had a search for lower electronic states with collinear spins, which doesn't try every magnetic order. There is no spin–orbit, zero-point or thermal term, and no vibrations were calculated. The free atom is in each method's lowest state, which needn't be the real atom's.", "search": "The learned potentials PET-MAD-S v1.6.0 and PET-OMat-S v1.0.0 (with D3) relaxed 200 random, grown and altered starts, and any that split or came within 4.3 Å of its periodic image was dropped. r²SCAN+rVV10 at 450 eV on a 2×2 k-mesh shifted off Γ began to relax 7 of their low structures, and went on with 3, of which 1 had the full settings. A potential also chose some of the relaxations' steps, but every structure here ends on DFT's own forces (at most 0.06 eV/Å, or 0.08 in the other relaxed methods).", "definitions": "A cluster is heaped if an atom sits on top of others, or stands over 1.2 Å above one and clearly further from the slab, so an upright one counts. Any other is called flat, and can be tilted, puckered or even three-dimensional. Either may be a saddle. One under which a bond of the slab has parted counts apart, as reacted. Reactions, alloying and defects weren't searched for. But for their difference, the energies are of the lower of flat and heaped, and a positive binding is a gain.", "known_errors": "This method missed our own marks against measurements. In r²SCAN+rVV10, dimers' binding on metals had a median error of 47% (0.09 eV; always guessing the measured median gives 34%), too strong in 6 of 14, with the right sign in 10 of 11 changes over 0.1 eV. Lone atoms' binding, nearly all on metals, had a median error of 26% (0.53 eV; always guessing the measured median gives 15%), too strong in 21 of 26, with the right sign in 48 of 62 changes over 0.1 eV. Whether the flat cluster of six is the lower gave the observed wetting in 50 of 59 pairs, and wrongly said 'wets' in 9 and 'does not wet' in 0, while guessing that metals alone are wetted gets 50. No nitride, silica or passivated face was among these. A search of twice the effort from another seed, on 25 random pairs of this sort, ended over 0.1 eV lower for 8 of 129 structures and as much higher for 1 (by at most 1.2 eV, or 11% of that one's binding against free atoms). It found 6 forms that the first hadn't, and missed 3. With a denser mesh (and a metal one layer thicker) or a wider sheet, the binding per atom of 12 clusters of four against free atoms moved by at most 0.09 eV (2%). Heaped less flat moved by at most 0.11 eV (10% of its mean size), but for one case whose new search missed the lowest heap, by 2.0 eV.", "doubts": ["Some of these results are doubtful; see the notes after them."], "energies_eV": {"binding per atom, against lone adatoms": {"r²SCAN+rVV10": 0.31, "RPBE": 0.23, "PBEsol": 0.41}, "binding of the last atom, against a lone adatom": {"r²SCAN+rVV10": 1.19, "RPBE": 1.02, "PBEsol": 1.31}, "energy per atom over the bulk metal": {"r²SCAN+rVV10": 1.67, "RPBE": 1.53, "PBEsol": 1.68}, "binding per atom, against free atoms": {"r²SCAN+rVV10": 6.68, "RPBE": 6.12, "PBEsol": 7.47}}, "agreement_on_the_sign": {"binding per atom, against lone adatoms": "all 3 methods agree"}, "forms_not_found": {"heaped": "The potentials' search gave no heaped structure, so DFT tried none."}, "structures_in_r²SCAN+rVV10": {"surface_cell_ang": [[11.1, 0.0], [5.55, 9.62]], "flat": {"shape": "planar", "raised_atoms": 0, "distances_between_neighbours_ang": [2.47, 2.47, 2.47], "each_atom's_nearest_in_the_slab_ang": ["Pt 2.54, Pt 2.54, Pt 2.62", "Pt 2.54, Pt 2.54, Pt 2.62", "Pt 2.54, Pt 2.54, Pt 2.62"], "heights_over_the_clean_slab's_highest_atom_but_H_ang": [1.95, 1.95, 1.95], "largest_move_of_a_slab_atom_but_H_ang": 0.16, "bader_charge_e": 1.98, "atoms'_Hirshfeld_moments_muB": [0.0, 0.0, 0.0], "moment_of_the_cell_muB": 0.0, "work_function_eV": 4.21, "binding_within_the_cluster_lifted_off_and_frozen_eV": 7.11, "binding_of_that_frozen_cluster_to_the_slab_eV": 12.94, "distance_to_its_periodic_image_ang": 8.6, "atoms_from_its_middle_ang": ["W 0.00 -1.42 0.00", "W 1.23 0.71 0.00", "W -1.23 0.71 0.00"], "nearest_slab_atoms_ang": ["Pt 0.00 1.77 -1.95", "Pt 1.53 -0.88 -1.95", "Pt -1.53 -0.88 -1.95", "Pt 2.85 1.65 -1.83", "Pt 0.00 -3.29 -1.83", "Pt -2.85 1.65 -1.83"]}}, "lone_adatom": {"binding_against_the_free_atom_eV": {"r²SCAN+rVV10": 6.37, "RPBE": 5.89, "PBEsol": 7.06}, "in_r²SCAN+rVV10": {"each_atom's_nearest_in_the_slab_ang": ["Pt 2.32, Pt 2.32, Pt 2.32"], "heights_over_the_clean_slab's_highest_atom_but_H_ang": [1.55], "largest_move_of_a_slab_atom_but_H_ang": 0.29, "bader_charge_e": 1.11, "atoms'_Hirshfeld_moments_muB": [0.0], "moment_of_the_cell_muB": 0.0, "work_function_eV": 4.9}}, "free_atom's_unpaired_electrons": {"r²SCAN+rVV10": 6.0, "RPBE": 6.0, "PBEsol": 6.0}, "bulk_metal_cohesive_energy_eV": {"r²SCAN+rVV10": 8.35, "RPBE": 7.65, "PBEsol": 9.14}, "clean_slab_in_r²SCAN+rVV10": {"work_function_eV": 5.83}, "other_runs": "Those of the lone adatom, the clean slab and the other references are in this pair's record of two atoms, and each smaller cluster's in its own.", "notes_on_the_results": {"doubts": ["The program questioned the state or energy of the lone adatom in r²SCAN+rVV10 (unconfirmed_nonmagnetic_state), the flat cluster of 2 in r²SCAN+rVV10 (unconfirmed_nonmagnetic_state), the flat cluster in r²SCAN+rVV10 (unconfirmed_nonmagnetic_state) and the clean slab in r²SCAN+rVV10 (unconfirmed_nonmagnetic_state)."]}, "run_times": ["search for a cluster's structures on the learned potential PET-MAD-S v1.6.0 (67 atoms): 339 s on 8 vCPUs (AMD EPYC).", "search for a cluster's structures on the learned potential PET-OMat-S v1.0.0 (67 atoms): 142 s on 8 vCPUs (AMD EPYC).", "r²SCAN+rVV10 points of a first look at a cluster (first steps chosen on PET-MAD-S v1.6.0, corrected to them), in the DFT code, 2 runs (67 atoms): 432 to 2,205 s each on 8 vCPUs (Intel Xeon).", "r²SCAN+rVV10 points of a first look at a cluster (first steps chosen on PET-OMat-S v1.0.0, corrected to them), in the DFT code, 5 runs (67 atoms): 233 to 544 s each on 8 vCPUs (AMD EPYC, Intel Xeon).", "r²SCAN+rVV10 points that relax a cluster (first steps chosen on PET-MAD-S v1.6.0, corrected to them), in the DFT code (67 atoms): 78 s on 8 vCPUs (AMD EPYC 9755).", "r²SCAN+rVV10 points that relax a cluster (first steps chosen on PET-OMat-S v1.0.0, corrected to them), in the DFT code (67 atoms): 155 s on 8 vCPUs (AMD EPYC).", "r²SCAN+rVV10 points that relax a cluster, with the search for lower states (first steps chosen on PET-MAD-S v1.6.0, corrected to them), in the DFT code (67 atoms): 2,598 s on 16 vCPUs (Intel Xeon).", "RPBE points that relax a cluster, with the search for lower states (first steps chosen on PET-MAD-S v1.6.0, corrected to them), in the DFT code (67 atoms): 794 s on 16 vCPUs (AMD EPYC 9755).", "PBEsol points that relax a cluster, with the search for lower states (first steps chosen on PET-MAD-S v1.6.0, corrected to them), in the DFT code (67 atoms): 303 s on 16 vCPUs (AMD EPYC).", "r²SCAN+rVV10 single points of a cluster lifted off its slab, with the search for lower states, in the DFT code (3 atoms): 858 s on 8 vCPUs (AMD EPYC 9755)."]}